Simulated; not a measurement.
{"material": "P4/mmm MnPt(001) on P-4m2 AlGaAs₂(001) [zincblende (100)]", "family": "metals on semiconductors and insulators", "design": {"substrate": "AlGaAs2", "film": "MnPt", "fit": 1}, "method": "One abrupt interface between two stoichiometric slabs in vacuum, at 0 K, with the film strained to the substrate. Indices are on the axes of each space group's standard setting. Each crystal was relaxed beforehand in r²SCAN+rVV10 in VASP. The learned potential PET-MAD ranked its faces and endings, and with D3 chose the arrangement, and but for magnetic metals and some other magnets set the film's thinning and inner displacements and each slab's far face, which DFT holds as they are. r²SCAN+rVV10 in our DFT code (PAW, 480 eV, dipole correction) relaxed up to 6 Å on each side of the interface, and the same atoms of each slab alone, for up to three pairs of endings. The values are those of the pair with the highest work of separation less the cost of its two cuts, which is the potential's less what the bare slabs gain in DFT. The potential has no spin, so for each of a magnet's other endings its best pair was relaxed in the same way, however far behind it ranked there. They're ranked against single points of the first search's leading pair on that build, whose relaxed bare substrate they use where they share it. In that ranking the cuts' costs are from the bare slabs' DFT energies. Any lead of under 0.4 J/m² then counts as a tie, as does one against a further pair that rests on the cost of a slab whose two faces are unlike. Band edges are those of the unstrained bulk crystals in HSE06, plus any spin–orbit shift, lined up by the atoms' potentials in each slab's middle, and followed to the interface along any field there. The spin–orbit shifts of AlGaAs₂ are from r²SCAN in VASP.", "check_against_measurements": {"summary": "The barriers were compared with published measurements on 249 pairs, whatever face was measured and with a pair's two barriers related by its measured gap, and were 0.45 eV off for electrons and 0.53 for holes (root mean square), with the largest misses on wide gaps. Their differences between two substrates under one metal beat predicting none, though for electrons only narrowly without the gaps of over 5 eV, but those between two metals on one substrate didn't: they were 0.44 eV off against 0.38, though 70% of those measured at 0.2 eV or more had the right sign. The works were compared with those of 62 pairs, mostly from liquid drops on ceramics or glass and then raised by 28% (the median by which the solid metals' calculated surface energies exceed their liquids' measured surface tensions), and were 0.76 J/m² too high on average, most of all on nitrides, SiC and diamond, and their differences were worse than predicting none (1.04 against 0.54 J/m²). The dipole is unchecked. Where two metals' barriers were calculated to differ by 0.65 eV or more, the measured difference was typically a third of that, so a ranking of metals is the calculation's, and may not hold in real contacts. The 25 electron barriers that were calculated at 0.6 eV or less, with 1.5 eV or more for holes, were 0.5 eV too low on average. About a fifth of the library was added after this comparison: most of its magnets, ordered alloys and semimetals, every crystal of over 24 atoms, and those with Pr, Nd or a noble gas. Eleven electron barriers with those metals, seven of them Cr's, were then 0.77 eV off, or 0.43 without Cr on BN, which was 2.2 eV too low. Three more were stopped unfinished.", "properties": {"electron barrier": {"bar": "missed, with an error in a change of substrate of 0.63 eV, against a bar of 0.40 and 1.31 for predicting no change", "least_change_taken_as_resolved": "0.65 eV"}, "hole barrier": {"bar": "missed, with an error in a change of substrate of 0.80 eV, against a bar of 0.40 and 1.71 for predicting no change", "least_change_taken_as_resolved": "0.8 eV"}}, "failed": {"a barrier's change between two metals on one substrate": "an error of 0.44 eV, against a bar of 0.40 and 0.38 for predicting no change", "work of separation": "an error in a change of 1.04 J/m², against a bar of 0.45 and 0.54 for predicting no change"}}, "known_limit": "Against measurements of liquid metals on crystals with a gap, this method's works of separation did worse than predicting no change. They are those of ideal, clean faces, and can be many times the measured ones, above all on diamond, SiC and nitrides.", "warnings": ["r²SCAN often makes a magnetic metal's moments too large, as it may MnPt's.", "Under this face, AlGaAs₂'s ordered cell has planes with unlike shares of Ga and Al, where a random alloy's are alike. So its bare levels and the values belong to this ordering and ending, and needn't be the alloy's.", "AlGaAs₂ is a small ordered cell, which stands for a crystal whose mixed atoms are usually disordered. Its gap and band edges may differ from a random one's by a few tenths of an eV.", "Nothing tests how far the two crystals would react in time, or whether this interface could be grown. Other faces, endings or oxygen contents can give very different values."], "caution": "Some of these results are doubtful; see the notes after them.", "substrate": {"formula": "AlGaAs2", "space_group": "P-4m2", "lattice_lengths_A": [3.996, 3.996, 5.672], "face": "(001)", "cells_in_the_ending": 2, "outer_planes_before_relaxing": "Ga, As₂ at 1.4 Å, Al₂ at 2.8 Å", "on_the_relaxed_bare_face": "each element's outermost atom lies at a depth of 0.0 Å for Ga, 0.1 Å for As and 1.6 Å for Al", "hse06_gap_eV": 1.75, "r2scan_rvv10_gap_without_spin_orbit_coupling_eV": 1.46, "spin_orbit_coupling_included": true, "bare_ionisation_energy_eV": 5.21, "bare_electron_affinity_eV": 3.46}, "film": {"formula": "MnPt", "space_group": "P4/mmm", "lattice_lengths_A": [2.826, 2.826, 3.649], "face": "(001)", "cells_in_the_ending": 1, "outer_planes_before_relaxing": "Pt₂, Mn₂ at 1.8 Å", "on_the_relaxed_bare_face": "each element's outermost atom lies at a depth of 0.0 Å for Pt and 1.7 Å for Mn", "note": "The lattice lengths are the unstrained crystal's, and the bare levels the strained film's.", "bare_work_function_eV": null}, "fit": "2 cells of MnPt(001) on 2 of AlGaAs₂(001), with [100] along [110], in 31.9 Å² and 64 atoms; the film is strained by +0.0% and +0.0% in the plane and +0.0% along its normal", "values": {"electron_barrier_eV": 1.32, "hole_barrier_eV": 0.43, "work_of_separation_J_per_m2": 2.12, "shortest_distance_across_A": 2.51, "interface_dipole_eV": null}, "standard_errors": {}, "definitions": {"electron_barrier_eV": "The substrate's conduction edge less the Fermi level.", "hole_barrier_eV": "The Fermi level less the substrate's valence edge.", "work_of_separation_J_per_m2": "The energy to part the interface into two relaxed slabs, with the film still strained.", "shortest_distance_across_A": "The shortest distance between an atom of the substrate and one of the film.", "interface_dipole_eV": "How far joining raises the film's levels against the substrate's, from where a common vacuum level puts them."}, "search": ["the learned potential PET-MAD, with D3's dispersion, relaxed 32 placings of 2 pairs of endings, and has a work of separation of 1.98 J/m² for this one", "AlGaAs₂(001) is made neutral by a partly filled outer plane, and ends, before relaxing and in 2 cells of its face, in Ga, As₂ at 1.4 Å, Al₂ at 2.8 Å", "MnPt ends, before relaxing and in one cell of its face, in Pt₂, Mn₂ at 1.8 Å", "AlGaAs₂'s indices are on its ordered cell's axes, and its (001) is the (100) face of its parent zincblende", "the potential has no spin, and was given V in place of Mn", "in the search, magnetic MnPt kept its bulk's structure throughout"], "other_endings": null, "bonding": "shortest distance across 2.51 Å (Pt–As, the film's atom first); contacts within 1.17 times their covalent radii and 0.7 Å of both atoms' shortest: Pt–As 6.3 per nm² at 2.51 Å, Pt–Ga 12.5 per nm² at 2.57–2.59 Å", "magnetism": ["bulk MnPt is antiferromagnetic, with 4.0 µB on Mn, which came lowest from 6 collinear starts in VASP's r²SCAN before it was relaxed, by 72 meV for each magnetic atom; longer and non-collinear orders weren't tried, and the real crystal's may differ", "in our DFT code, by Hirshfeld's partition and not in VASP's spheres, its magnetic atoms nearest the interface have 3.8 to 3.9 µB on Mn, against 3.9 µB on Mn at the bare face; inside the slab they have 3.9 µB on Mn", "MnPt's cells are counted as magnetic ones, and its slab's moments needn't cancel", "with spins started as in the bulk, the joined cell has −0.4 µB, and its parts 0.0"], "moments_of_the_structures_atoms_bohr_magnetons": [-0.0, -0.0, -0.0, -0.0, -0.0, -0.0, -0.0, -0.0, -0.0, -0.0, -0.0, -0.0, -0.0, -0.0, -0.0, -0.0, -0.0, -0.0, -0.0, -0.0, -0.0, -0.0, -0.0, -0.01, -0.0, -0.01, -0.01, -0.01, -0.01, -0.04, -0.04, -0.05, 4.31, -4.31, 0.0, 0.0, 3.92, -3.93, -0.0, -0.0, 3.92, -3.92, -0.01, -0.01, 3.85, -3.91, -0.03, -0.04, 4.31, -4.31, 0.0, 0.0, 3.92, -3.93, -0.0, -0.0, 3.92, -3.93, -0.01, -0.01, 3.85, -3.88, -0.03, -0.04], "structure": {"cell_A": [[3.996, 3.996, 0.0], [-3.996, 3.996, 0.0], [0.0, 0.0, 50.4]], "symbols": "Ga As As Al Al As As Ga Ga As As Al Al As As Ga Ga As As Al Al As As Ga Ga As As Al Al As As Ga Mn Mn Pt Pt Mn Mn Pt Pt Mn Mn Pt Pt Mn Mn Pt Pt Mn Mn Pt Pt Mn Mn Pt Pt Mn Mn Pt Pt Mn Mn Pt Pt", "substrate_atoms": 32, "positions_from_the_learned_potential_A": [[4.0, 4.0, 7.57], [0.0, 5.71, 7.62], [-0.0, 2.28, 7.62], [-2.0, 5.99, 9.11], [2.0, 5.99, 9.11], [2.0, 3.99, 10.55], [-2.0, 3.99, 10.55], [0.0, 0.0, 11.96], [0.0, 4.0, 11.96], [0.0, 5.99, 13.38], [0.0, 2.0, 13.38], [2.0, 2.0, 14.8], [-2.0, 2.0, 14.8], [2.0, 4.0, 16.21], [-2.0, 4.0, 16.21], [0.0, 0.0, 17.64], [0.0, 4.0, 17.64], [0.0, 5.99, 19.06], [0.0, 2.0, 19.06], [2.0, 2.0, 20.47], [-2.0, 2.0, 20.47], [2.0, 4.0, 21.89], [-2.0, 4.0, 21.89], [-0.0, 0.0, 23.32], [-0.0, 4.0, 23.29], [0.0, 5.97, 24.72], [0.0, 2.02, 24.72], [-2.0, 6.0, 26.14], [-2.0, 2.0, 26.14], [2.31, 4.0, 27.54], [-2.32, 4.0, 27.55], [-0.01, 3.99, 28.38], [-2.0, 5.99, 42.83], [0.0, 3.99, 42.83], [-2.0, 3.99, 41.01], [0.0, 5.99, 41.01], [-2.0, 5.99, 39.18], [0.0, 3.99, 39.18], [-2.0, 3.99, 37.36], [0.0, 5.99, 37.36], [-2.0, 5.99, 35.53], [0.0, 3.99, 35.53], [-2.0, 3.99, 33.71], [0.0, 5.99, 33.71], [-2.0, 5.99, 31.88], [0.0, 3.99, 31.88], [-2.0, 3.99, 30.06], [0.0, 5.99, 30.06], [-2.0, 2.0, 42.83], [-3.99, 3.99, 42.83], [2.0, 3.99, 41.01], [0.0, 2.0, 41.01], [-2.0, 2.0, 39.18], [-3.99, 3.99, 39.18], [2.0, 3.99, 37.36], [0.0, 2.0, 37.36], [-2.0, 2.0, 35.53], [-3.99, 3.99, 35.53], [2.0, 3.99, 33.71], [0.0, 2.0, 33.71], [-2.0, 2.0, 31.88], [-3.99, 3.99, 31.88], [2.0, 3.99, 30.06], [0.0, 2.0, 30.06]], "relaxed_positions_A": [[4.0, 4.0, 7.57], [0.0, 5.71, 7.62], [-0.0, 2.28, 7.62], [-2.0, 5.99, 9.11], [2.0, 5.99, 9.11], [2.0, 3.99, 10.55], [-2.0, 3.99, 10.55], [0.0, 0.0, 11.96], [0.0, 4.0, 11.96], [0.0, 5.99, 13.38], [0.0, 2.0, 13.38], [2.0, 2.0, 14.8], [-2.0, 2.0, 14.8], [2.0, 4.0, 16.21], [-2.0, 4.0, 16.21], [0.0, 0.0, 17.64], [0.0, 4.0, 17.64], [0.0, 5.99, 19.06], [0.0, 2.0, 19.06], [2.0, 2.0, 20.47], [-2.0, 2.0, 20.47], [2.0, 4.0, 21.89], [-2.0, 4.0, 21.89], [0.0, 0.0, 23.32], [0.0, 4.0, 23.29], [0.0, 5.97, 24.73], [0.0, 2.02, 24.73], [-2.0, 5.99, 26.17], [-2.0, 2.0, 26.17], [2.32, 4.0, 27.55], [-2.32, 4.0, 27.55], [-0.0, 3.99, 28.49], [-2.0, 5.99, 42.79], [0.0, 3.99, 42.79], [-2.0, 3.99, 40.96], [0.0, 5.99, 40.96], [-2.0, 5.99, 39.14], [0.0, 3.99, 39.14], [-2.0, 3.99, 37.32], [0.0, 5.99, 37.32], [-2.0, 5.99, 35.49], [0.0, 3.99, 35.49], [-1.99, 3.99, 33.68], [0.0, 5.99, 33.69], [-2.0, 5.99, 31.82], [0.0, 3.99, 31.81], [-2.07, 3.99, 30.05], [0.0, 6.01, 30.09], [-2.0, 2.0, 42.79], [-3.99, 3.99, 42.79], [2.0, 3.99, 40.96], [0.0, 2.0, 40.96], [-2.0, 2.0, 39.14], [-3.99, 3.99, 39.14], [2.0, 3.99, 37.32], [0.0, 2.0, 37.32], [-2.0, 2.0, 35.49], [-3.99, 3.99, 35.49], [1.99, 3.99, 33.68], [0.0, 2.0, 33.69], [-2.0, 2.0, 31.82], [-3.99, 3.99, 31.89], [2.07, 3.99, 30.05], [0.0, 1.98, 30.09]], "largest_force_eV_per_A": 0.049}, "notes_on_the_results": {"warnings": ["AlGaAs₂'s bare levels, and so the dipole, are those of its partly filled plane, and may be far from a real surface's. So may the line-up, where the crystals hardly bond.", "Alone, the slab of AlGaAs₂ has rearranged, moving an atom of Ga by 4.2 Å. Its bare levels are that slab's, and the work is measured against it.", "The comparison with measurements was made on an earlier build than this pair's runs, and wasn't repeated on theirs."], "why_null": "Values of bare_work_function_eV, interface_dipole_eV and other_endings that aren't known to be sound are left out."}, "run_times": ["structure search with the learned potential PET-MAD and D3 (64 atoms): 148 s on 16 vCPUs (AMD EPYC).", "r²SCAN+rVV10 potentials and edges of a bulk crystal in our DFT code (4 atoms): 7 s on 16 vCPUs (Intel Xeon).", "HSE06 band edges of a bulk crystal in our DFT code (4 atoms): 9 s on 16 vCPUs (AMD EPYC).", "r²SCAN+rVV10 relaxation of a slab in our DFT code, 3 runs (32 to 64 atoms): 49 to 1,168 s each on 16 vCPUs (Intel Xeon).", "r²SCAN+rVV10 single point of a slab in our DFT code, 3 runs (32 to 64 atoms): 44 to 234 s each on 16 vCPUs (AMD EPYC, Intel Xeon).", "r²SCAN+rVV10 single point of a slab, with spin, in our DFT code, 2 runs (64 atoms): 505 to 654 s each on 16 vCPUs (Intel Xeon).", "r²SCAN+rVV10 single point of a slab in our DFT code (32 atoms): 53 s on 8 vCPUs (AMD EPYC).", "r²SCAN+rVV10 single point of a slab, with spin, in our DFT code, 2 runs (32 atoms): 56 to 277 s each on 8 vCPUs (AMD EPYC, Intel Xeon).", "potentials and band edges of a bulk crystal in our DFT code, in r²SCAN+rVV10 (4 atoms): 8 s on 16 vCPUs (Intel Xeon).", "r²SCAN+rVV10 relaxation of a slab in our DFT code (64 atoms): 349 s on 32 vCPUs (Intel Xeon).", "r²SCAN+rVV10 relaxation of a slab in our DFT code (32 atoms): 282 s on 16 vCPUs (Intel Xeon).", "energies of bare slabs, with their faces cut and relaxed, in the learned potential PET-MAD with D3 (32 atoms): 14 s on 4 vCPUs (Intel Xeon).", "HSE06 band edges of AlGaAs₂, at listed points and over the zone, in our DFT code (4 atoms): 11 s on 16 vCPUs (AMD EPYC)."]}